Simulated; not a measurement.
{"film": "amorphous In₂O₃", "defect": "one added F", "series": "Added F atoms in amorphous In₂O₃, from site to site", "method": "Plane-wave PAW DFT in our DFT code, at the one k-point (¼, ¼, ¼) and at the film's own fixed lattice. r²SCAN found the structures, with the middle of a smooth cutoff at 330 eV in the searches and then at 540 eV. HSE06, DD-PBE0 and HISS are single points at those structures, at 510 eV. DD-PBE0 has 1/ε∞ = 0.243 of exact exchange, by the film's calculated ε∞, and HISS is a double range-separated hybrid. An even number of electrons was relaxed without spin, and then tested for a lower magnetic state in r²SCAN, but not in the hybrids. \"HSE06, relaxed\" is no single point, but has each structure converged again in HSE06. At each charge DFT relaxed starting structures about the site. Where a first round of those gave a form of the wanted sort, with an even number of electrons, a learned potential proposed more. The lowest form of that sort was taken, which needn't be the lowest in the cell. Where hops were searched, it then settled, step by step, into any lower minimum that it reaches with its charge kept, either over less than 0.2 eV or, if that minimum is no hop away, by a way no higher than its lowest hop. The film wasn't annealed about it. Only the ion F⁻ was searched, between the film's atoms or in the place of an O that it pushes out. The first starts lay within about 3.5 Å of the chosen O, and were followed wherever they relaxed to. A hop moves the defect by over 1.5 Å, or changes which anions are bonded to each other. It keeps its charge all the way, and in r²SCAN has a barrier back of at least 0.15 eV. Ways on which the charge leaves for a band weren't aimed at, and don't count. A move of under 2.5 Å counts only if the ion both loses a metal and gains one. Changing places with an O was hardly searched. A hop may only cross the void that it's in, and leaving that can take several times as much, so the lowest doesn't show how mobile it is. A hop's barrier is r²SCAN's highest saddle over the start, with no zero-point energy or correction for images. Where it has several, those within 0.1 eV of that one were tested too, and some lower ones, as where its prefactor is large. Its rate adds the waiting time over any of them that lengthens the wait by a quarter or more in some method. An untested one may still be the slowest. A rate is along that one way, and counts no time in any minimum but the start. A hop's end may fall further. A single hop may be undone, so these aren't the activation energies of diffusion. Climbing-image nudged elastic bands (NEBs) ran towards the likeliest neighbouring minima. A saddle was sought at each hump, and any that converged was relaxed down both sides, until saddles, or NEBs with no hump, joined the two ends, or a few rounds had run. The lowest hops found are given, with each sort of end in turn. Rates are from harmonic transition-state theory with quantum modes and no thermal expansion, times Skodje and Truhlar's tunnelling factor for a parabolic barrier. A prefactor is one saddle's rate divided by exp(−barrier/kT), so it includes the zero-point energy, which the barrier leaves out. Every method's rate has r²SCAN's prefactor, in which any other mode within 15 cm⁻¹ of zero counts as 15. The modes are the whole cell's, at the lower cutoff. Structures and charges are r²SCAN's. A way that was still unjoined after a few rounds of NEBs was dropped, unless those put it under every joined hop, in which case more were run. In, Ga and Zn count as bonded to O, F or N within 2.65, 2.35 and 2.5 Å, and to Cl within 0.35 more. Two anions are bonded within 2.1 Å, or 2.3 with Cl. A metal's count of O leaves out an added O₂. Its bond to O is broken or made if it passes that length by 0.15 Å on both sides.", "film's_making": "The film is modelled by 7 cubic, periodic and stoichiometric cells of 180 atoms, with no surface and no hydrogen of their own. A learned potential cooled each from a melt, at 30 K/ps from 1,900 to 700 K, at no pressure. Most compositions were cooled more slowly, but those like this one then tend to crystallise. 5 more of this film's cells were dropped for beginning to crystallise. r²SCAN relaxed the cells to zero pressure, though a cube keeps a shear stress of about 1 GPa, and aged them: it put a vacancy (neutral, and +2) or a proton at each O, or a hydride beside each metal atom, relaxed, undid that and relaxed again, and kept any form that was over 0.04 eV lower with no O–O or metal–metal bond. A wider search can still find lower ones. A sputtered or ALD film isn't made so, and its structure may differ.", "known_errors": "At 14 sites of seven such defects in two compositions, r²SCAN's search was repeated with about twice the starts and paths. Two, of F and Cl in an O's place, found lower starts and hadn't ended. Of the others' 14 lowest barriers, eight stayed within 0.05 eV, and six fell, by 3 to 23%, so a lower hop is often missed. Converged again in cells four times as large, in r²SCAN at the lower cutoff, 13 barriers moved by 0.06 eV (root mean square; 4% of their mean), and one of them by about 20%. Another, which moves 26 atoms, didn't converge there. At the same structures, 94 r²SCAN barriers, none of them O₂'s, differed in VASP by 0.05 eV (root mean square; 4% of their mean), and the oxide ion's by 9%. Against the RPA at the same structures, 131 barriers of F, Cl, N₂ and the oxide ion differed by 8% in r²SCAN, 4% in HSE06, 5% in DD-PBE0 and 14% in HISS (root mean squares, over their mean of 1.3 eV). These defects' prefactors weren't tested, and nor was the harmonic approximation.", "lab_check": "We know of no measured barrier or rate that is surely this defect's, so these values are unchecked.", "cell": {"atoms": "In72 O108", "side_Å": 13.46, "film's_density_g/cm³": 6.77}, "site": "cell 3, site 100, an O that was chosen at random, apart from its cell's others", "charges": [{"charge": "−1", "start": {"it_is": "a fluoride ion", "its_anions": [{"atom": "F", "its_metals_(and_how_many_O_each_has)": "In at 2.20 Å (5 O), In at 2.27 Å (5 O), In at 2.45 Å (5 O), In at 2.48 Å (5 O)", "Bader_charge_e": -0.81}]}, "search": "42 relaxations at neighbouring places, 32 NEBs and 36 saddles, some of which may be the same", "hops": [{"hop": "F moves to another place", "its_move_Å": 3.9, "its_metals": {"kept": "In", "lost": "In3", "gained": "In2"}, "saddles_on_the_way": 2, "film's_change": {"furthest_move": "F by 3.90 Å", "move_over_0.5_Å": "1 F, 4 O and 1 In", "bonds_broken": "2 In–O", "bonds_made": "1 In–O"}, "saddle": {"its_unstable_mode_moves_most": "F", "its_anions": [{"atom": "F", "its_metals_(and_how_many_O_each_has)": "In at 2.10 Å (4 O), In at 2.23 Å (4 O)", "Bader_charge_e": -0.79}], "atoms_within_3.5_Å_of_the_moving_F_xyz": "F 0.00 0.00 0.00; In 0.68 -0.30 1.97; In 1.24 -1.42 -1.19; O 0.90 0.25 -2.29; O 1.31 -2.03 0.81; O -0.82 1.15 2.13; In 1.88 1.71 -1.18; O -2.42 -1.24 1.02; O -2.52 1.54 -0.56; In -2.16 -1.90 -0.93; O 3.11 0.25 0.02; In -2.74 0.74 1.33; O -0.30 -2.87 -1.59; O 1.32 3.15 0.30; O -2.13 -0.71 -2.65", "imaginary_wavenumber_cm⁻¹": 118}, "end": {"it_is": "a fluoride ion", "its_anions": [{"atom": "F", "its_metals_(and_how_many_O_each_has)": "In at 2.12 Å (5 O), In at 2.29 Å (4 O), In at 2.48 Å (4 O)", "Bader_charge_e": -0.81}]}, "end_over_the_start_eV": {"r²SCAN": 0.54, "HSE06": 0.5, "DD-PBE0": 0.5, "HISS": 0.45, "HSE06, relaxed": 0.51}, "barrier_eV": {"r²SCAN": 1.06, "HSE06": 1.05, "DD-PBE0": 1.05, "HISS": 1.06, "HSE06, relaxed": 1.07}, "barrier's_range_across_methods": {"eV": 0.01, "percent_of_their_mean": 1}, "zero-point_change_eV": 0.01, "other_saddles_that_slow_it": [{"over_r²SCAN's_highest_eV": {"r²SCAN": -0.09, "HSE06": -0.17, "DD-PBE0": -0.17, "HISS": -0.27}, "imaginary_wavenumber_cm⁻¹": 44, "zero-point_change_eV": 0.04, "prefactor_THz": {"100 °C": 0.079, "250 °C": 0.091, "400 °C": 0.097}}], "rates": {"100 °C": {"prefactor_THz": 0.13, "log10_of_the_rate_per_second": {"r²SCAN": -3.2, "HSE06": -3.1, "DD-PBE0": -3.1, "HISS": -3.3, "HSE06, relaxed": -3.3}, "range_in_decades": 0.2}, "250 °C": {"prefactor_THz": 0.13, "log10_of_the_rate_per_second": {"r²SCAN": 0.8, "HSE06": 1.0, "DD-PBE0": 0.9, "HISS": 0.9, "HSE06, relaxed": 0.8}, "range_in_decades": 0.1}, "400 °C": {"prefactor_THz": 0.13, "log10_of_the_rate_per_second": {"r²SCAN": 3.1, "HSE06": 3.2, "DD-PBE0": 3.2, "HISS": 3.2, "HSE06, relaxed": 3.1}, "range_in_decades": 0.1}}, "notes": ["Its rates count the other saddle given too, while the barrier and the prefactor beside them are those of r²SCAN's highest alone. A height over it is from single points at both saddles, as the search left them, with spin tested only at a narrow gap. Relaxed HSE06 takes HSE06's."]}, {"hop": "F moves to another place", "its_move_Å": 3.25, "its_metals": {"kept": "In", "lost": "In3", "gained": "In"}, "saddles_on_the_way": 2, "film's_change": {"furthest_move": "F by 3.25 Å", "move_over_0.5_Å": "1 F, 4 O and 1 In", "bonds_broken": "2 In–O", "bonds_made": "3 In–O"}, "saddle": {"its_unstable_mode_moves_most": "F", "its_anions": [{"atom": "F", "its_metals_(and_how_many_O_each_has)": "In at 2.09 Å (4 O), In at 2.18 Å (4 O)", "Bader_charge_e": -0.8}], "atoms_within_3.5_Å_of_the_moving_F_xyz": "F 0.00 0.00 0.00; In -0.95 0.92 1.62; In -0.55 -0.92 -1.90; O -1.02 -2.18 -0.28; O 1.89 1.33 -0.82; O 1.04 1.02 2.26; O -1.08 1.01 -2.41; In 0.96 -2.63 0.50; In 0.35 2.44 -1.88; O -2.01 -0.69 2.41; In 2.74 -0.25 -1.77; O -2.42 2.08 0.80; In 2.77 1.61 1.06; O 2.14 -2.32 -1.29; O 1.17 -0.79 -3.20", "imaginary_wavenumber_cm⁻¹": 78}, "end": {"it_is": "a fluoride ion", "its_anions": [{"atom": "F", "its_metals_(and_how_many_O_each_has)": "In at 2.15 Å (5 O), In at 2.22 Å (4 O)", "Bader_charge_e": -0.8}]}, "end_over_the_start_eV": {"r²SCAN": 0.91, "HSE06": 0.95, "DD-PBE0": 0.94, "HISS": 1.04, "HSE06, relaxed": 0.94}, "barrier_eV": {"r²SCAN": 1.32, "HSE06": 1.23, "DD-PBE0": 1.24, "HISS": 1.21, "HSE06, relaxed": 1.25}, "barrier's_range_across_methods": {"eV": 0.11, "percent_of_their_mean": 9}, "zero-point_change_eV": 0.04, "rates": {"100 °C": {"prefactor_THz": 0.036, "log10_of_the_rate_per_second": {"r²SCAN": -7.3, "HSE06": -6.1, "DD-PBE0": -6.2, "HISS": -5.8, "HSE06, relaxed": -6.3}, "range_in_decades": 1.5}, "250 °C": {"prefactor_THz": 0.04, "log10_of_the_rate_per_second": {"r²SCAN": -2.1, "HSE06": -1.3, "DD-PBE0": -1.3, "HISS": -1.0, "HSE06, relaxed": -1.4}, "range_in_decades": 1.1}, "400 °C": {"prefactor_THz": 0.043, "log10_of_the_rate_per_second": {"r²SCAN": 0.7, "HSE06": 1.4, "DD-PBE0": 1.3, "HISS": 1.6, "HSE06, relaxed": 1.3}, "range_in_decades": 0.8}}}], "barriers_of_the_other_hops_that_were_found,_in_r²SCAN_at_the_lower_cutoff_eV": [1.45, 1.49, 1.83, 1.9, 2.13, 2.4], "notes": ["While its hops were searched, it settled 0.15 eV under the first search's lowest form, in r²SCAN, and they start from there.", "r²SCAN's search also met a minimum 0.42 eV under the start, with the defect 4.7 Å away and 14 of the atoms moved by over 0.5 Å. That may be a gain of the film's own."]}], "note_on_the_runs": "A run of rough relaxations has up to four, with the time of all and the steps of the longest.", "run_times": ["rough r²SCAN relaxations of a search, in our DFT code, 12 runs (181 atoms): 165 to 1,024 s each on 4 vCPUs (AMD EPYC, AMD EPYC 9755, Intel Xeon).", "rough r²SCAN bands, with their saddles and descents, in our DFT code, 32 runs (181 atoms): 236 to 13,279 s each on 4 vCPUs (AMD EPYC, AMD EPYC 9755, Intel Xeon).", "r²SCAN saddle search and single point, in our DFT code, 2 runs (181 atoms): 231 to 252 s each on 8 vCPUs (AMD EPYC).", "single points in HSE06, DD-PBE0, HISS, with the search for lower states, in our DFT code, 4 runs (181 atoms): 39 to 51 s each on one H100.", "HSE06 saddle search and single point, in our DFT code, 2 runs (181 atoms): 32 to 36 s each on one H100.", "r²SCAN relaxation and single point, in our DFT code, 2 runs (181 atoms): 225 to 309 s each on 8 vCPUs (AMD EPYC, Intel Xeon).", "HSE06 relaxation and single point, in our DFT code, 2 runs (181 atoms): 22 to 23 s each on one H100.", "the whole cell's rough r²SCAN force constants, by finite differences, in our DFT code, 4 runs (181 atoms): 229 to 258 s each on one H100.", "single points in r²SCAN, HSE06, DD-PBE0, HISS, with the search for lower states, in our DFT code, 2 runs (181 atoms): 46 to 64 s each on one H100."]}